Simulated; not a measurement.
{"series": "The cleavage of zinc-blende GaP", "what_changes": "the plane", "about": "These values are gathered from the members' own records, and the series may have further members that aren't given here. A pair of members is compared in the methods that have both. The methods disagree on it if two put it in opposite orders, each by more than any stated margin, and it's otherwise too close to tell if one is within that margin. Signs are counted likewise. A percentage is null where the mean size is within the margin. Agreement between methods doesn't show that they're right.", "quantities": [{"quantity": "the lowest relaxed work of separation, in J/m²", "methods_and_checks": ["The work of separation is the energy to part the crystal at a cut, per unit area, and so is the sum of the two new faces' energies. The rigid one moves the two sides apart with no atom relaxed, and the traction is its slope with the opening. r²SCAN relaxed a member in VASP 6.6.1 (a patched build), and any other functional is a single point on its structures, strained to its own lattice but for HSE06 and r²SCAN+rVV10. On the cases calculated so far, the main method missed its check against published measurements, most of them taken from abstracts or at second hand: Griffith's toughness was off by 31% (0.18 MPa√m) at the median of 37 measured planes of brittle crystals, and too low in 25, and the order was right in 92% of the pairs whose measurements differ by over 30%. The plane of lowest toughness was one that is seen to cleave most readily in 36 of 47 crystals."], "members": [{"member": "(1 1 1)", "note": "The narrow slab relaxed without the dipole correction, though its faces' levels differ by 1.5 eV. With it its ions would move a little, and those levels with them. The cut's two faces differ, and charge or a field can pass between them through so thin a slab. The work may then depend on its thickness. The rigid cut has no gap, as is usual for a polar cut, whose work may be much lower with a stepped cut in a larger cell than was searched.", "r2SCAN": 2.32, "PBEsol": 2.16, "r2SCAN+rVV10": 2.59, "HSE06": 2.25}, {"member": "(1 1 0)", "r2SCAN": 1.829, "PBEsol": 1.778, "r2SCAN+rVV10": 2.12, "HSE06": 1.722}], "agreement": {"margin": 0.03, "all methods": {"on_each_member's_sign": {"agree": 2, "disagree": 0}, "on_each_pair's_order": {"agree": 1, "disagree": 0}}, "PBEsol against r2SCAN": {"on_each_member's_sign": {"agree": 2, "disagree": 0}, "on_each_pair's_order": {"agree": 1, "disagree": 0}, "mean_difference": -0.105, "mean_absolute_difference_as_percent_of_the_mean_size": 5.1, "mean_absolute_difference_in_changes_between_members_as_percent_of_their_mean_size": 22.2}, "r2SCAN+rVV10 against r2SCAN": {"on_each_member's_sign": {"agree": 2, "disagree": 0}, "on_each_pair's_order": {"agree": 1, "disagree": 0}, "mean_difference": 0.281, "mean_absolute_difference_as_percent_of_the_mean_size": 13.5, "mean_absolute_difference_in_changes_between_members_as_percent_of_their_mean_size": 4.3}, "HSE06 against r2SCAN": {"on_each_member's_sign": {"agree": 2, "disagree": 0}, "on_each_pair's_order": {"agree": 1, "disagree": 0}, "mean_difference": -0.0885, "mean_absolute_difference_as_percent_of_the_mean_size": 4.3, "mean_absolute_difference_in_changes_between_members_as_percent_of_their_mean_size": 7.5}}}, {"quantity": "the rigid work of separation, in J/m²", "methods_and_checks": ["The work of separation is the energy to part the crystal at a cut, per unit area, and so is the sum of the two new faces' energies. The rigid one moves the two sides apart with no atom relaxed, and the traction is its slope with the opening. r²SCAN relaxed a member in VASP 6.6.1 (a patched build), and any other functional is a single point on its structures, strained to its own lattice but for HSE06 and r²SCAN+rVV10. On the cases calculated so far, the main method missed its check against published measurements, most of them taken from abstracts or at second hand: Griffith's toughness was off by 31% (0.18 MPa√m) at the median of 37 measured planes of brittle crystals, and too low in 25, and the order was right in 92% of the pairs whose measurements differ by over 30%. The plane of lowest toughness was one that is seen to cleave most readily in 36 of 47 crystals."], "members": [{"member": "(1 1 1)", "note": "The narrow slab relaxed without the dipole correction, though its faces' levels differ by 1.5 eV. With it its ions would move a little, and those levels with them. The cut's two faces differ, and charge or a field can pass between them through so thin a slab. The work may then depend on its thickness. The rigid cut has no gap, as is usual for a polar cut, whose work may be much lower with a stepped cut in a larger cell than was searched.", "r2SCAN": 3.3, "PBEsol": 3.24, "r2SCAN+rVV10": 3.57}, {"member": "(1 1 0)", "r2SCAN": 2.95, "PBEsol": 2.86, "r2SCAN+rVV10": 3.24}], "agreement": {"margin": 0.03, "all methods": {"on_each_member's_sign": {"agree": 2, "disagree": 0}, "on_each_pair's_order": {"agree": 1, "disagree": 0}}, "PBEsol against r2SCAN": {"on_each_member's_sign": {"agree": 2, "disagree": 0}, "on_each_pair's_order": {"agree": 1, "disagree": 0}, "mean_difference": -0.075, "mean_absolute_difference_as_percent_of_the_mean_size": 2.4, "mean_absolute_difference_in_changes_between_members_as_percent_of_their_mean_size": 8.6}, "r2SCAN+rVV10 against r2SCAN": {"on_each_member's_sign": {"agree": 2, "disagree": 0}, "on_each_pair's_order": {"agree": 1, "disagree": 0}, "mean_difference": 0.28, "mean_absolute_difference_as_percent_of_the_mean_size": 9.0, "mean_absolute_difference_in_changes_between_members_as_percent_of_their_mean_size": 5.7}}}, {"quantity": "the peak of the rigid traction, in GPa", "methods_and_checks": ["The work of separation is the energy to part the crystal at a cut, per unit area, and so is the sum of the two new faces' energies. The rigid one moves the two sides apart with no atom relaxed, and the traction is its slope with the opening. r²SCAN relaxed a member in VASP 6.6.1 (a patched build), and any other functional is a single point on its structures, strained to its own lattice but for HSE06 and r²SCAN+rVV10. On the cases calculated so far, the main method missed its check against published measurements, most of them taken from abstracts or at second hand: Griffith's toughness was off by 31% (0.18 MPa√m) at the median of 37 measured planes of brittle crystals, and too low in 25, and the order was right in 92% of the pairs whose measurements differ by over 30%. The plane of lowest toughness was one that is seen to cleave most readily in 36 of 47 crystals."], "members": [{"member": "(1 1 1)", "note": "The narrow slab relaxed without the dipole correction, though its faces' levels differ by 1.5 eV. With it its ions would move a little, and those levels with them. The cut's two faces differ, and charge or a field can pass between them through so thin a slab. The work may then depend on its thickness. The rigid cut has no gap, as is usual for a polar cut, whose work may be much lower with a stepped cut in a larger cell than was searched.", "r2SCAN": 20.8, "PBEsol": 19.8, "r2SCAN+rVV10": 21.5}, {"member": "(1 1 0)", "r2SCAN": 19.8, "PBEsol": 19.3, "r2SCAN+rVV10": 20.5}], "agreement": {"margin": 0.3, "all methods": {"on_each_member's_sign": {"agree": 2, "disagree": 0}, "on_each_pair's_order": {"agree": 1, "disagree": 0}}, "PBEsol against r2SCAN": {"on_each_member's_sign": {"agree": 2, "disagree": 0}, "on_each_pair's_order": {"agree": 1, "disagree": 0}, "mean_difference": -0.75, "mean_absolute_difference_as_percent_of_the_mean_size": 3.7, "mean_absolute_difference_in_changes_between_members_as_percent_of_their_mean_size": 50.0}, "r2SCAN+rVV10 against r2SCAN": {"on_each_member's_sign": {"agree": 2, "disagree": 0}, "on_each_pair's_order": {"agree": 1, "disagree": 0}, "mean_difference": 0.7, "mean_absolute_difference_as_percent_of_the_mean_size": 3.4, "mean_absolute_difference_in_changes_between_members_as_percent_of_their_mean_size": 0.0}}}, {"quantity": "Griffith's toughness at its least, in MPa√m", "methods_and_checks": ["The work of separation is the energy to part the crystal at a cut, per unit area, and so is the sum of the two new faces' energies. The rigid one moves the two sides apart with no atom relaxed, and the traction is its slope with the opening. r²SCAN relaxed a member in VASP 6.6.1 (a patched build), and any other functional is a single point on its structures, strained to its own lattice but for HSE06 and r²SCAN+rVV10. On the cases calculated so far, the main method missed its check against published measurements, most of them taken from abstracts or at second hand: Griffith's toughness was off by 31% (0.18 MPa√m) at the median of 37 measured planes of brittle crystals, and too low in 25, and the order was right in 92% of the pairs whose measurements differ by over 30%. The plane of lowest toughness was one that is seen to cleave most readily in 36 of 47 crystals."], "members": [{"member": "(1 1 1)", "note": "The narrow slab relaxed without the dipole correction, though its faces' levels differ by 1.5 eV. With it its ions would move a little, and those levels with them. The cut's two faces differ, and charge or a field can pass between them through so thin a slab. The work may then depend on its thickness. The rigid cut has no gap, as is usual for a polar cut, whose work may be much lower with a stepped cut in a larger cell than was searched.", "r2SCAN": 0.6}, {"member": "(1 1 0)", "r2SCAN": 0.51}]}]}